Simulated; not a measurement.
{"formula": "ScPd3Au4", "space_group": "Immm", "property": "orbital make-up of the electronic states", "method": {"name": "r²SCAN, with Löwdin's projections of the states", "program": "our DFT code", "known_error": "In our tests on 61 crystals, our DFT code and VASP agreed within 0.05 eV on a centre and 1 point on a share nine times in ten, but another choice of orbitals often changes a share by 10 to 60% of itself, and typically moves a centre by 0.1 eV, or by 0.3 for an early metal's d and 0.7 for a metal's p."}, "notes": ["Our DFT code projects the states on free atoms' orbitals, made orthogonal by Löwdin's method, and our own script averages over energy, so counts and shares are approximate.", "A shell's centre is the mean energy of the middle 80% of its filled states, over all its element's atoms, and its marks are the means around their 10% and 90% points. Its count includes its share of the bonds, so a formally empty shell has one too.", "Energies are from the Fermi level, and states are counted down to −12 eV, or −17 for Sc 3d. A shell may have gaps between its marks, so its centre is a mean and needn't be a level. Weight in a distant band can pull a mark far out, and the centre too.", "Densities of states are of both spins, and are converged to about 5%, except beside narrow peaks and in dips. Those at the Fermi level are averaged over about 0.1 eV, so beside a steep edge they take in its tail.", "The d shell of Sc is wide enough to take in part of the neighbours' states, so its weight in the filled states and at the Fermi level can be too high.", "These states are calculated without spin–orbit coupling, which would split Au 5d."], "caution": "Some of these results are doubtful; see the notes after them.", "structure": {"cell": {"a": 3.945, "b": 4.076, "c": 16.541}, "sites": [["Sc", "2a", 0, 0, 0], ["Pd", "2c", 0.5, 0.5, 0], ["Pd", "4j", 0.5, 0, 0.1209], ["Au", "4i", 0, 0, 0.2534], ["Au", "4j", 0.5, 0, 0.3784]], "relaxed_in": "r²SCAN", "starting_structure": "a guess, made by putting other elements into another crystal's structure, and relaxing or resizing it with learned potentials"}, "values": {"filled_shells": {"Sc 3d": {"electrons_per_atom": 1.7, "centre_eV": -2.97, "lower_mark_eV": -5.5, "upper_mark_eV": -0.5}, "Pd 4d": {"electrons_per_atom": 9.4, "centre_eV": -2.68, "lower_mark_eV": -4.9, "upper_mark_eV": -1.2}, "Au 5d": {"electrons_per_atom": 9.7, "centre_eV": -4.36, "lower_mark_eV": -6.1, "upper_mark_eV": -2.1}}, "states_at_the_fermi_level_per_eV_per_atom": 0.4, "mean_states_per_eV_per_atom_in_ranges_from_the_fermi_level": {"−1.5 to 0 eV": 0.68, "−0.3 to 0 eV": 0.46, "0 to 0.3 eV": 0.35, "0 to 1.5 eV": 0.28}, "shares_at_the_fermi_level_percent": {"Pd 4d": 23, "Sc 3d": 16, "Au 5d": 15, "the rest": 46}, "states_at_the_fermi_level_per_eV_per_atom_of_its_element": {"Sc 3d": 0.5, "Pd 4d": 0.24, "Au 5d": 0.12}}, "ground_state": {"method": "r²SCAN", "program": "our DFT code", "energy_above_hull_meV_per_atom": 6, "magnetic_order": "none"}, "notes_on_the_results": {"notes": ["Within 1.5 eV of the Fermi level the density of states, per eV and atom and averaged over about 0.1 eV, is highest (1.48) at the lower end of that range. Within 1.5 eV of the Fermi level it is lowest (0.21) at −0.50 eV.", "The rest of the states lies in shells that aren't named, such as most elements' outer s, or in no orbital, as between the atoms. At the Fermi level it is so large that the named shells are a poor description. Most metals' empty p shells aren't projected on, so their neighbours' counts and shares take in part of that weight."]}, "run_times": {"this_property": ["Our DFT code, r²SCAN single point with density of states (8 atoms, 9×9×9 k-mesh, 17×17×17 k-mesh for the density of states): 40 s on 16 vCPUs (AMD EPYC)."]}}